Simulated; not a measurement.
{"material": "amorphous Si₅₈Al₂₅La₁₇ oxynitride with 39% N", "family": "silicate, aluminate and oxynitride glasses", "design": {"Al": 25, "Mg": 0, "Sr": 0, "La": 17, "Y": 0, "Sc": 0, "Ta": 0, "Ti": 0, "nitrogen": 39}, "nominal_atomic_percent": {"Si": 23.22, "Al": 10.01, "La": 6.81, "O": 36.58, "N": 23.39}, "method": "One small cell of this glass, which a learned potential quenched from the melt. r²SCAN in the DFT code relaxed the atoms without spin, in a cell whose volume the potential had set, and HSE06 was run on the result. A gap lies between a cell's highest filled and lowest empty levels at Γ, so tail and defect states count. The formation energy is from the elements' crystals and O₂ and N₂ molecules, with no correction. The quench is many orders of magnitude faster than any real melt's, and the glass has no hydrogen or pores, so a deposited film may be denser or lighter. This composition may crystallise, unmix or lose nitrogen when it is really melted.", "check_against_measurements": "None of these values has been checked against measurements.", "atoms_in_the_cell": {"Al": 8, "La": 5, "N": 19, "O": 29, "Si": 19}, "shows_crystalline_order": false, "formation_energy_ev_per_atom": -2.294, "r2scan_gap_ev": 3.649, "hse06_gap_ev": 4.709, "relaxation": {"converged": true, "steps": 6, "energy_change_ev": -0.119, "largest_force_left_ev_per_angstrom": 0.066}, "structure_from_the_learned_potential": {"cubic_cell_side_angstrom": 10.115, "positions_angstrom": {"Al": [[2.983, 6.507, 8.145], [8.052, 6.063, 7.752], [1.192, 9.521, 1.143], [3.943, 1.984, 3.388], [7.351, 1.089, 6.386], [3.866, 5.513, 0.935], [7.751, 6.144, 4.556], [6.282, 2.748, 1.165]], "La": [[6.775, 9.92, 2.683], [1.116, 1.916, 7.259], [0.227, 4.878, 9.923], [0.664, 7.38, 5.512], [5.436, 3.75, 6.536]], "N": [[0.282, 3.673, 1.869], [1.666, 7.603, 7.559], [5.61, 0.21, 6.781], [6.524, 8.503, 8.816], [3.751, 4.835, 2.644], [2.087, 1.806, 3.133], [8.77, 4.689, 4.061], [2.558, 5.614, 9.748], [3.146, 6.762, 4.734], [0.793, 9.743, 4.696], [3.695, 0.489, 4.645], [4.636, 3.874, 9.828], [5.419, 6.354, 0.347], [5.87, 5.774, 4.464], [7.776, 8.349, 1.147], [4.115, 8.123, 8.494], [9.461, 1.881, 3.82], [7.222, 3.876, 10.037], [0.186, 0.918, 1.31]], "O": [[7.847, 10.069, 4.776], [9.237, 5.954, 1.699], [5.428, 7.748, 6.144], [0.058, 3.344, 5.945], [8.473, 7.488, 3.596], [6.367, 5.517, 8.073], [8.784, 7.081, 8.993], [9.197, 0.811, 6.501], [4.769, 8.87, 1.003], [3.029, 7.043, 1.959], [4.78, 3.232, 4.346], [5.188, 1.614, 2.143], [1.964, 9.474, 9.695], [1.099, 5.761, 3.458], [2.831, 10.1, 7.238], [7.553, 1.382, 0.944], [6.331, 4.041, 2.344], [7.097, 2.252, 7.821], [1.918, 3.157, 8.983], [3.682, 2.252, 6.757], [9.316, 2.288, 9.26], [2.587, 9.444, 2.481], [4.957, 8.222, 3.474], [0.326, 8.159, 1.758], [8.816, 4.463, 8.012], [7.479, 2.676, 5.42], [8.379, 6.605, 6.15], [8.917, 9.844, 9.361], [3.481, 4.914, 7.504]], "Si": [[8.07, 8.445, 9.595], [4.796, 7.108, 4.784], [0.522, 2.129, 2.511], [2.496, 8.88, 8.304], [5.985, 4.967, 9.62], [9.012, 1.047, 0.238], [2.722, 5.98, 3.321], [8.959, 3.201, 4.858], [5.508, 8.749, 7.434], [5.257, 7.903, 9.836], [5.253, 4.521, 3.41], [3.18, 4.16, 8.998], [9.886, 4.914, 2.839], [9.429, 0.493, 4.853], [3.854, 8.409, 2.271], [8.97, 7.563, 2.026], [2.165, 0.296, 3.925], [8.023, 3.196, 8.733], [4.037, 0.734, 6.294]]}}, "structure_relaxed_by_dft": {"cubic_cell_side_angstrom": 10.115, "positions_angstrom": {"Al": [[2.968, 6.486, 8.164], [8.052, 6.055, 7.75], [1.183, 9.527, 1.116], [3.925, 2.015, 3.375], [7.375, 1.111, 6.392], [3.863, 5.525, 0.959], [7.762, 6.149, 4.549], [6.26, 2.767, 1.141]], "La": [[6.738, 9.957, 2.689], [1.12, 1.938, 7.249], [0.246, 4.871, 9.932], [0.662, 7.383, 5.494], [5.423, 3.759, 6.544]], "N": [[0.309, 3.679, 1.878], [1.662, 7.59, 7.564], [5.617, 0.206, 6.77], [6.523, 8.5, 8.816], [3.738, 4.787, 2.653], [2.076, 1.818, 3.144], [8.79, 4.699, 4.076], [2.567, 5.615, 9.766], [3.153, 6.74, 4.759], [0.788, 9.736, 4.672], [3.701, 0.504, 4.636], [4.659, 3.846, 9.851], [5.408, 6.343, 0.333], [5.881, 5.777, 4.443], [7.776, 8.359, 1.159], [4.117, 8.108, 8.474], [9.474, 1.889, 3.83], [7.256, 3.904, 10.054], [0.159, 0.908, 1.317]], "O": [[7.846, 10.069, 4.744], [9.232, 5.956, 1.696], [5.423, 7.74, 6.142], [0.058, 3.345, 5.953], [8.512, 7.497, 3.609], [6.38, 5.489, 8.072], [8.778, 7.093, 8.987], [9.198, 0.796, 6.487], [4.721, 8.852, 0.983], [3.035, 7.023, 1.987], [4.797, 3.231, 4.364], [5.17, 1.629, 2.133], [1.96, 9.472, 9.666], [1.103, 5.772, 3.45], [2.825, 10.068, 7.188], [7.529, 1.375, 0.943], [6.342, 4.032, 2.355], [7.094, 2.267, 7.826], [1.93, 3.179, 8.992], [3.705, 2.241, 6.755], [9.305, 2.298, 9.278], [2.578, 9.448, 2.478], [4.938, 8.234, 3.473], [0.319, 8.167, 1.729], [8.835, 4.468, 8.026], [7.483, 2.69, 5.423], [8.361, 6.617, 6.153], [8.908, 9.845, 9.364], [3.509, 4.908, 7.53]], "Si": [[8.063, 8.447, 9.606], [4.803, 7.1, 4.782], [0.516, 2.129, 2.51], [2.501, 8.874, 8.276], [5.995, 4.957, 9.623], [8.987, 1.051, 0.243], [2.725, 5.955, 3.344], [8.961, 3.202, 4.862], [5.505, 8.752, 7.434], [5.258, 7.893, 9.832], [5.26, 4.506, 3.404], [3.2, 4.162, 9.031], [9.881, 4.921, 2.831], [9.427, 0.484, 4.839], [3.831, 8.406, 2.27], [8.971, 7.562, 2.031], [2.165, 0.305, 3.926], [8.024, 3.214, 8.738], [4.042, 0.722, 6.285]]}}, "run_times": ["a learned potential's quench at 7 K/ps in LAMMPS, 4 melts to a run, 4 runs (397 to 402 atoms): 3,137 to 4,922 s each on 4 vCPUs (AMD EPYC, Intel Xeon).", "a learned potential's quench of 6 small cells in LAMMPS (80 atoms): 243 s on 4 vCPUs (AMD EPYC).", "r²SCAN relaxation, 6 runs (80 atoms): 21 to 52 s each on 16 vCPUs (AMD EPYC).", "r²SCAN single point, 6 runs (80 atoms): 7 to 14 s each on 16 vCPUs (AMD EPYC, Intel Xeon).", "HSE06 single point, 6 runs (80 atoms): 12 to 23 s each on 16 vCPUs (AMD EPYC)."]}